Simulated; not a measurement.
{"subject": "Diffusion of Si along the coherent interface of W(001) with TiN(001)", "series": ["Solutes and the host's own atoms diffusing along the coherent interface of W(001) with TiN(001), in which the moving element changes", "Diffusion of Si along interfaces of W (bcc), in which the liner or cap changes"], "method": "Plane-wave PAW r²SCAN, at a cutoff of 510 eV, with no spin–orbit coupling, zero-point energy, tunnelling or entropy. The periodic cell has 136 sites and one defect, 9.0 Å from its images. Its size is fixed, as are the atoms at its second interface, 15.0 Å away through the W and 8.7 Å on the other side. The perfect crystal's cell has 128 sites, and meshes that are about as dense. A learned potential proposed the defect's forms and the hops between them, some of several atoms at once, from 4.5 Å into the W, where heights are negative, to 1.0 Å beyond the interface. The guest wasn't tried on the sites of the TiN or inside that, where it may lie lower. An optimiser of ours then relaxed on r²SCAN's forces the forms that might be lowest, and the forms and saddles of the lowest routes, aiming at 0.03 eV/Å, on 5 k-points and with a Gaussian smearing of 0.25 eV. Those runs had no spin. Hops in which atoms pass from site to site in a ring round the cell were left out. Each relaxed hop was traced from end to end, in steps that move no atom by more than about 1 Å, so a short one may have no points but its ends and its top. No frequencies were calculated. Each energy is a single point on 32 k-points, with a search for lower electronic states, extrapolated from a smearing of 0.15 eV. There the program solves a few k-points and interpolates to the rest, and the search's trials take a coarser mesh. The other methods are such single points on r²SCAN's deciding structures, on 32 k-points, scaled to their own volume of W: PBEsol (480 eV, lengths × 0.9952) and RPBE (480 eV, lengths × 1.0091). Lengths, charges and moments are r²SCAN's. A route is a chain of hops that carries Si on without end, at least partly along the named direction, and its migration barrier is its highest point over that defect's lowest form. A guest and its vacancy or extra atom travel together, within about half the cell's width, so routes on which they part are left out. Each activation energy counts from the lowest state in its own cell, so where the interface binds the mover it can have a higher one than the crystal and still carry more. An activation energy adds the cost of forming that defect from the lowest state of Si in the same cell, with the host's atoms taken from or given to the perfect crystal.", "known_errors": "In random cases without a gap, a second search, twice as hard and on another potential, changed the easiest direction's value by 0.03 eV on average (2% of the mean value), and by over 0.1 eV in 4 of 32, and the other direction's by 0.02 eV on average (1% of the mean value), and by over 0.1 eV in 3 of 32. In tests, mostly of metals' grain boundaries, a new search in a cell of about twice the area changed the easiest direction's value by 0.15 eV on average (8% of the mean value), and by over 0.1 eV in 7 of 12, and the other direction's by 0.13 eV on average (6% of the mean value), and by over 0.1 eV in 3 of 11. One ordered boundary or interface at 0 K isn't a real one, which is more disordered and has many routes.", "lab_check": "This sort missed its lab check, of activation energies along wires' interfaces. Differences between liners or caps were off by 0.39 eV, or 128% of their measured size. Real liners and caps are often amorphous, and ours are crystals.", "clean_interface": {"method": "r²SCAN", "surface_cells_of_wire_and_partner": [1, 1], "angle_between_their_shortest_lattice_vectors_deg": 0.0, "wire_strain_percent": 0, "partner_principal_strains_percent": [5.9, 5.9], "wire_thickness_A": 15.0, "partner_thickness_A": 8.7, "wire_atoms_in_a_full_layer": 8, "wire_atoms_added_at_the_interface": 0, "wires_outer_layers": [{"atoms": 8, "spacing_from_the_partners_first_layer_A": 1.96}], "pairs_across_the_interface": {"W-N": {"shortest_A": 2.02, "within_2.8_A": {"pairs_per_nm2": 10.0, "mean_A": 2.02}}, "W-Ti": {"shortest_A": 2.93, "within_3.86_A": {"pairs_per_nm2": 49.8, "mean_A": 3.03}}}, "work_of_separation_J_m2": 5.52, "work_of_parting_one_layer_within_the_wire_J_m2": 8.36, "found_by": "learned potentials' searches over translations and the number of the wire's atoms, with the lowest forms relaxed in r²SCAN. The orientation and termination were chosen, and the interface was kept sharp."}, "in_the_perfect_crystal": [{"defect": "Si on a site", "searched": {"PET-MAD": {"starts": 5, "forms": 1}, "r²SCAN": {"forms": 1}}, "forms": [{"form": "A", "Si": {"neighbours_A": {"W": [2.75, 2.75, 2.75, 2.75, 2.75, 2.75, 2.75, 2.75, 3.14, 3.14, 3.14, 3.14, 3.14, 3.14]}, "next_atom_beyond_those_A": 4.48, "Voronoi_volume_A3": 15.9, "from_the_nearest_W_site_A": 0.0, "Bader_charge_e": -0.4}, "over_the_lowest_form_eV": {"r²SCAN": 0.0}}], "lowest_form_over_the_lowest_state_of_Si_here_eV": {"r²SCAN": 0.0, "PBEsol": 0.0, "RPBE": 0.0}}, {"defect": "Si in place of W, with one W vacancy", "searched": {"PET-MAD": {"starts": 25, "forms": 5, "paths": 8}, "r²SCAN": {"forms": 2, "paths": 2}}, "forms": [{"form": "A", "Si": {"neighbours_A": {"W": [2.69, 2.69, 2.7, 2.8, 2.8, 2.8, 2.91, 3.01, 3.01, 3.01, 3.26, 3.26, 3.26]}, "next_atom_beyond_those_A": 4.3, "Voronoi_volume_A3": 17.7, "from_the_nearest_W_site_A": 0.19, "Bader_charge_e": -0.39}, "emptiest_W_site_before_it_was_emptied": {"neighbours_A": {"W": [2.74, 2.74, 2.74, 2.74, 2.74, 2.74, 2.74, 2.74, 3.17, 3.17, 3.17, 3.17, 3.17, 3.17]}, "next_atom_beyond_those_A": 4.48, "Voronoi_volume_A3": 15.9}, "nearest_atom_to_that_site_now_A": 2.56, "Si_to_that_A": 2.56, "over_the_lowest_form_eV": {"r²SCAN": 0.0}}, {"form": "B", "Si": {"neighbours_A": {"W": [2.72, 2.72, 2.72, 2.72, 2.77, 2.77, 2.77, 2.77, 3.13, 3.13, 3.13, 3.13, 3.18]}, "next_atom_beyond_those_A": 4.43, "Voronoi_volume_A3": 16.1, "from_the_nearest_W_site_A": 0.04, "Bader_charge_e": -0.48}, "emptiest_W_site_before_it_was_emptied": {"neighbours_A": {"W": [2.74, 2.74, 2.74, 2.74, 2.74, 2.74, 2.74, 2.74, 3.17, 3.17, 3.17, 3.17, 3.17, 3.17]}, "next_atom_beyond_those_A": 4.48, "Voronoi_volume_A3": 15.9}, "nearest_atom_to_that_site_now_A": 2.71, "Si_to_that_A": 3.13, "over_the_lowest_form_eV": {"r²SCAN": 0.31}}], "lowest_form_over_the_lowest_state_of_Si_here_eV": {"r²SCAN": 3.23, "PBEsol": 3.13, "RPBE": 2.9}, "main_hops": [{"hop": 1, "between_forms": ["A", "A"], "atoms_that_move_A": [["Si", 2.37]], "Si_at_the_top": {"neighbours_A": {"W": [2.62, 2.62, 2.62, 2.62, 2.62, 2.62]}, "next_atom_beyond_those_A": 3.43, "Voronoi_volume_A3": 19.1, "Bader_charge_e": -0.28}, "top_over_its_two_ends_eV": {"r²SCAN": [0.36, 0.36]}, "top_over_the_lowest_form_eV": {"r²SCAN": 0.36}}, {"hop": 2, "between_forms": ["A", "B"], "atoms_that_move_A": [["W", 2.68]], "W_at_the_top": {"neighbours_A": {"W": [2.64, 2.64, 2.7, 2.72, 2.72], "Si": [2.65]}, "next_atom_beyond_those_A": 3.22, "Voronoi_volume_A3": 19.4, "Bader_charge_e": 0.14}, "top_over_its_two_ends_eV": {"r²SCAN": [2.02, 1.71]}, "top_over_the_lowest_form_eV": {"r²SCAN": 2.02}}], "lowest_route_in_any_direction": {"hops_in_a_repeat": 5, "repeat_A": 2.74, "highest_hop": 2, "migration_barrier_eV": {"r²SCAN": 2.02, "PBEsol": 1.85, "RPBE": 1.79}}}, {"defect": "Si as an interstitial, or on a site beside an interstitial W atom", "not_calculated": "The learned potential put this defect's forms, and any routes that it found, over 1 eV above another's."}], "at_the_interface": [{"defect": "Si on a site", "searched": {"PET-MAD": {"starts": 15, "forms": 3}, "r²SCAN": {"forms": 2}}, "forms": [{"form": "A", "Si": {"height_A": -4.07, "neighbours_A": {"W": [2.75, 2.75, 2.75, 2.75, 2.76, 2.76, 2.76, 2.76, 3.05, 3.14, 3.15, 3.15, 3.15, 3.15]}, "next_atom_beyond_those_A": 4.41, "Voronoi_volume_A3": 15.9, "from_the_nearest_W_site_A": 0.03, "Bader_charge_e": -0.4}, "over_the_lowest_form_eV": {"r²SCAN": 0.0}}], "lowest_form_over_the_lowest_state_of_Si_here_eV": {"r²SCAN": 0.0, "PBEsol": 0.0, "RPBE": 0.0}}, {"defect": "Si in place of W, with one W vacancy", "searched": {"PET-MAD": {"starts": 78, "forms": 46, "paths": 137}, "r²SCAN": {"forms": 13, "paths": 9, "further_tops_looked_at": 10}}, "forms": [{"form": "A", "Si": {"height_A": -4.04, "neighbours_A": {"W": [2.73, 2.73, 2.73, 2.74, 2.76, 2.77, 2.77, 2.77, 3.13, 3.13, 3.13, 3.13, 3.17]}, "next_atom_beyond_those_A": 4.39, "Voronoi_volume_A3": 16.2, "from_the_nearest_W_site_A": 0.06, "Bader_charge_e": -0.48}, "emptiest_W_site_before_it_was_emptied": {"height_A": -0.98, "neighbours_A": {"N": [2.02]}, "next_atom_beyond_those_A": 2.69, "Voronoi_volume_A3": 15.2}, "nearest_atom_to_that_site_now_A": 2.01, "Si_to_that_A": 3.06, "over_the_lowest_form_eV": {"r²SCAN": 0.0}}, {"form": "B", "Si": {"height_A": -2.46, "neighbours_A": {"W": [2.69, 2.69, 2.69, 2.73, 2.77, 2.78, 2.88, 3.01, 3.01, 3.18, 3.25, 3.25], "Ti": [3.41]}, "next_atom_beyond_those_A": 4.07, "Voronoi_volume_A3": 17.5, "from_the_nearest_W_site_A": 0.13, "Bader_charge_e": -0.43}, "emptiest_W_site_before_it_was_emptied": {"height_A": -0.98, "neighbours_A": {"N": [2.02]}, "next_atom_beyond_those_A": 2.69, "Voronoi_volume_A3": 15.2}, "nearest_atom_to_that_site_now_A": 2.01, "Si_to_that_A": 2.57, "over_the_lowest_form_eV": {"r²SCAN": 0.1}}, {"form": "C", "Si": {"height_A": -2.47, "neighbours_A": {"W": [2.69, 2.69, 2.69, 2.73, 2.76, 2.77, 2.87, 3.01, 3.02, 3.17, 3.24, 3.25], "Ti": [3.42]}, "next_atom_beyond_those_A": 4.08, "Voronoi_volume_A3": 17.5, "from_the_nearest_W_site_A": 0.13, "Bader_charge_e": -0.44}, "emptiest_W_site_before_it_was_emptied": {"height_A": -0.98, "neighbours_A": {"N": [2.02]}, "next_atom_beyond_those_A": 2.69, "Voronoi_volume_A3": 15.2}, "nearest_atom_to_that_site_now_A": 2.01, "Si_to_that_A": 2.58, "over_the_lowest_form_eV": {"r²SCAN": 0.11}}, {"form": "D", "Si": {"height_A": -0.98, "neighbours_A": {"N": [1.85]}, "next_atom_beyond_those_A": 2.65, "Voronoi_volume_A3": 14.9, "from_the_nearest_W_site_A": 0.01, "Bader_charge_e": 0.17}, "emptiest_W_site_before_it_was_emptied": {"height_A": -0.98, "neighbours_A": {"N": [2.02]}, "next_atom_beyond_those_A": 2.69, "Voronoi_volume_A3": 15.2}, "nearest_atom_to_that_site_now_A": 2.0, "Si_to_that_A": 3.16, "over_the_lowest_form_eV": {"r²SCAN": 0.29}}, {"form": "E", "Si": {"height_A": -1.03, "neighbours_A": {"N": [1.95]}, "next_atom_beyond_those_A": 2.65, "Voronoi_volume_A3": 16.7, "from_the_nearest_W_site_A": 0.36, "Bader_charge_e": 0.14}, "emptiest_W_site_before_it_was_emptied": {"height_A": -2.48, "neighbours_A": {"W": [2.69, 2.69, 2.69, 2.7, 2.77, 2.77, 2.77, 2.77, 3.17, 3.17, 3.17, 3.17, 3.19], "Ti": [3.4]}, "next_atom_beyond_those_A": 4.17, "Voronoi_volume_A3": 15.9}, "nearest_atom_to_that_site_now_A": 2.37, "Si_to_that_A": 2.37, "over_the_lowest_form_eV": {"r²SCAN": 1.03}}], "lowest_form_over_the_lowest_state_of_Si_here_eV": {"r²SCAN": 3.09, "PBEsol": 3.18, "RPBE": 2.76}, "main_hops": [{"hop": 1, "between_forms": ["E", "C"], "atoms_that_move_A": [["Si", 2.27]], "Si_at_the_top": {"height_A": -1.03, "neighbours_A": {"N": [1.95]}, "next_atom_beyond_those_A": 2.65, "Voronoi_volume_A3": 16.7, "Bader_charge_e": 0.14}, "top": "Its higher end, as no barrier was found between the two.", "top_over_its_two_ends_eV": {"r²SCAN": [0.0, 0.93]}, "top_over_the_lowest_form_eV": {"r²SCAN": 1.03}}, {"hop": 2, "between_forms": ["B", "one that isn't listed"], "atoms_that_move_A": [["W", 2.48]], "W_at_the_top": {"height_A": -1.78, "neighbours_A": {"W": [2.58, 2.63, 2.67, 2.69], "Si": [2.65], "Ti": [2.91], "N": [3.05]}, "next_atom_beyond_those_A": 3.32, "Voronoi_volume_A3": 18.8, "Bader_charge_e": 0.08}, "top_over_the_lowest_form_eV": {"r²SCAN": 2.66}}, {"hop": 3, "between_forms": ["one that isn't listed", "C"], "atoms_that_move_A": [["W", 2.48]], "W_at_the_top": {"height_A": -1.78, "neighbours_A": {"W": [2.58, 2.64, 2.67, 2.69], "Si": [2.65], "Ti": [2.91], "N": [3.03]}, "next_atom_beyond_those_A": 3.32, "Voronoi_volume_A3": 18.8, "Bader_charge_e": 0.09}, "top_over_the_lowest_form_eV": {"r²SCAN": 2.67}}, {"hop": 4, "between_forms": ["D", "E"], "atoms_that_move_A": [["W", 2.58]], "W_at_the_top": {"height_A": -1.63, "neighbours_A": {"Si": [2.57], "W": [2.62, 2.66, 2.71, 2.72], "N": [2.8], "Ti": [2.81]}, "next_atom_beyond_those_A": 3.25, "Voronoi_volume_A3": 18.4, "Bader_charge_e": 0.03}, "top_over_its_two_ends_eV": {"r²SCAN": [2.43, 1.69]}, "top_over_the_lowest_form_eV": {"r²SCAN": 2.72}}, {"hop": 5, "between_forms": ["D", "one that isn't listed"], "atoms_that_move_A": [["W", 2.58]], "W_at_the_top": {"height_A": -1.63, "neighbours_A": {"Si": [2.57], "W": [2.62, 2.66, 2.71, 2.71], "Ti": [2.81], "N": [2.81]}, "next_atom_beyond_those_A": 3.25, "Voronoi_volume_A3": 18.4, "Bader_charge_e": 0.03}, "top_over_the_lowest_form_eV": {"r²SCAN": 2.72}}], "lowest_route_along_[010]": {"hops_in_a_repeat": 12, "repeat_A": {"[010]": 3.17, "[-100]": 3.17}, "highest_hop": 5, "migration_barrier_eV": {"r²SCAN": 2.72, "PBEsol": 2.51, "RPBE": 2.5}}, "lowest_route_along_[-100]": {"hops_in_a_repeat": 12, "repeat_A": {"[010]": 3.17, "[-100]": 3.17}, "highest_hop": 5, "migration_barrier_eV": {"r²SCAN": 2.72, "PBEsol": 2.51, "RPBE": 2.5}}}, {"defect": "Si as an interstitial, or on a site beside an interstitial W atom", "not_calculated": "The learned potential put this defect's forms, and any routes that it found, over 1 eV above another's."}], "result": {"in the perfect crystal": {"carried_in_r²SCAN_by": "Si in place of W, with one W vacancy", "activation_energy_eV": {"r²SCAN": 5.25, "PBEsol": 4.98, "RPBE": 4.69}}, "along [010]": {"carried_in_r²SCAN_by": "Si in place of W, with one W vacancy", "activation_energy_eV": {"r²SCAN": 5.81, "PBEsol": 5.69, "RPBE": 5.26}}, "along [-100]": {"carried_in_r²SCAN_by": "Si in place of W, with one W vacancy", "activation_energy_eV": {"r²SCAN": 5.81, "PBEsol": 5.69, "RPBE": 5.26}}, "segregation_energy_eV_negative_if_bound": {"r²SCAN": -0.25, "PBEsol": -0.23, "RPBE": -0.22}, "easiest_top_over_the_lowest_state_in_the_perfect_crystal_eV": {"r²SCAN": 5.56, "PBEsol": 5.46, "RPBE": 5.04}, "easiest_direction_less_the_perfect_crystal_eV": {"r²SCAN": 0.56, "PBEsol": 0.71, "RPBE": 0.57}, "agreement": "The methods agree on the sign. In r²SCAN, PBEsol and RPBE the activation energy is higher along the interface. They span 0.15 eV, or 21% of the largest.", "with_the_segregation_energy_counted": {"about": "That difference plus the segregation energy is the change in the activation energy of the flux of Si, while it's dilute and in equilibrium with the perfect crystal. A strongly bound one soon fills its sites, and then gains less.", "easiest_direction_less_the_perfect_crystal_eV": {"r²SCAN": 0.31, "PBEsol": 0.48, "RPBE": 0.35}, "agreement": "The methods agree on the sign. In r²SCAN, PBEsol and RPBE that flux has a higher activation energy along the interface. They span 0.17 eV, or 35% of the largest."}, "log10_rates": {"about": "The common logarithm of (kT/h) exp(−E/kT), per second, with that activation energy as E. The prefactor is assumed, and entropies and correlation are left out, so it may be off by a few powers of ten.", "at_100_C": {"easiest direction": {"r²SCAN": -65.6, "PBEsol": -64.0, "RPBE": -58.2, "spread": 7.4}, "perfect crystal": {"r²SCAN": -58.0, "PBEsol": -54.4, "RPBE": -50.5, "spread": 7.5}}, "at_400_C": {"easiest direction": {"r²SCAN": -30.4, "PBEsol": -29.5, "RPBE": -26.2, "spread": 4.2}, "perfect crystal": {"r²SCAN": -26.2, "PBEsol": -24.1, "RPBE": -22.0, "spread": 4.2}}}}, "structures": {"of": "Si in place of W, with one W vacancy, at the interface, relaxed in r²SCAN", "cell_A": [[6.3378, 6.3378, 0.0], [-6.3378, 6.3378, 0.0], [0.0, 0.0, 23.6875]], "interface_at_z_A": 11.84, "symbols": "Ti N Ti N Ti N Ti N Ti N Ti N Ti N Ti N W W W W W W W W Ti N Ti N Ti N Ti N Ti N Ti N Ti N Ti N Ti N Ti N Ti N Ti N Ti N Ti N Ti N Ti N Ti N Ti N Ti N Ti N Ti N Ti N Ti N Ti N W W W W W W W W W W W W W W W W W W W W W W W W W W W W W W W W W W W W W W W W W W W W W W W W W W W W W W W W W W W W W W Si", "lowest_form_A": [[1.67, 4.66, 19.01], [0.1, 3.07, 18.94], [1.5, 1.67, 19.01], [3.07, 3.27, 18.94], [-1.5, 7.83, 19.01], [-3.07, 6.24, 18.94], [-1.67, 4.84, 19.01], [-0.1, 6.44, 18.94], [4.84, 7.83, 19.01], [3.27, 6.24, 18.94], [4.66, 4.84, 19.01], [6.24, 6.44, 18.94], [1.67, 11.0, 19.01], [0.1, 9.41, 18.94], [1.5, 8.01, 19.01], [3.07, 9.6, 18.94], [-4.54, 7.7, 21.98], [1.37, 4.97, 21.98], [-1.37, 4.54, 21.98], [-1.8, 8.14, 21.98], [-1.37, 10.87, 21.98], [4.54, 8.14, 21.98], [1.8, 7.7, 21.98], [1.37, 11.31, 21.98], [-0.09, 3.26, 12.77], [1.57, 4.75, 12.85], [3.14, 3.16, 12.76], [1.58, 1.58, 12.86], [-3.08, 6.24, 12.76], [-1.59, 7.91, 12.85], [-0.1, 6.25, 12.77], [-1.58, 4.75, 12.88], [1.58, 4.75, 14.82], [-0.01, 3.18, 14.85], [1.59, 1.58, 14.82], [3.16, 3.17, 14.86], [-1.59, 7.92, 14.82], [-3.16, 6.32, 14.85], [-1.6, 4.77, 14.92], [-0.02, 6.33, 14.85], [-0.04, 3.2, 16.95], [1.55, 4.78, 16.96], [-3.13, 9.46, 16.96], [-4.73, 7.9, 16.96], [-3.22, 6.38, 16.96], [-1.62, 7.95, 16.96], [0.04, 6.29, 16.95], [-1.56, 4.72, 16.99], [3.16, 6.35, 12.76], [4.75, 7.94, 12.85], [6.34, 6.37, 12.76], [4.75, 4.76, 12.87], [0.03, 9.48, 12.76], [1.6, 11.09, 12.85], [3.26, 9.6, 12.77], [1.58, 7.92, 12.86], [4.76, 7.93, 14.83], [3.17, 6.34, 14.86], [4.75, 4.76, 14.83], [6.34, 6.35, 14.86], [1.58, 11.09, 14.82], [0.01, 9.5, 14.86], [1.58, 7.92, 14.82], [3.17, 9.52, 14.85], [3.12, 6.38, 16.95], [4.72, 7.95, 16.96], [0.05, 12.63, 16.96], [-1.55, 11.06, 16.96], [-0.04, 9.55, 16.96], [1.55, 11.12, 16.96], [3.21, 9.47, 16.95], [1.62, 7.89, 16.97], [3.14, 3.2, 23.52], [0.03, 3.14, 23.52], [-0.03, 6.37, 23.52], [-3.14, 6.3, 23.52], [-4.75, 7.92, 1.44], [1.58, 4.76, 1.43], [-1.58, 4.75, 1.44], [-1.59, 7.93, 1.43], [3.17, 3.17, 3.01], [-0.0, 3.17, 3.01], [0.0, 6.34, 3.01], [-3.17, 6.34, 3.01], [-1.58, 4.75, 4.63], [-1.59, 7.92, 4.59], [-4.75, 7.92, 4.6], [1.58, 4.76, 4.59], [-0.0, 6.34, 6.18], [-3.17, 6.34, 6.18], [3.17, 3.17, 6.18], [0.0, 3.16, 6.18], [-1.59, 7.88, 7.75], [1.58, 1.58, 7.76], [1.54, 4.75, 7.75], [-0.01, 6.33, 9.39], [-3.16, 6.33, 9.39], [3.17, 3.17, 9.36], [-0.01, 3.18, 9.39], [-1.59, 7.93, 10.83], [1.58, 1.58, 10.85], [1.59, 4.75, 10.83], [6.3, 6.37, 23.52], [3.2, 6.3, 23.52], [3.14, 9.54, 23.52], [0.03, 9.47, 23.52], [-1.58, 11.08, 1.43], [4.74, 7.93, 1.43], [1.59, 7.92, 1.44], [1.58, 11.1, 1.43], [6.34, 6.34, 3.01], [3.17, 6.34, 3.01], [3.17, 9.5, 3.01], [-0.0, 9.51, 3.01], [1.58, 7.92, 4.6], [1.58, 11.09, 4.59], [-1.58, 11.09, 4.59], [4.75, 7.92, 4.59], [3.17, 9.51, 6.18], [-0.0, 9.51, 6.18], [6.33, 6.34, 6.18], [3.17, 6.34, 6.18], [1.58, 7.92, 7.76], [1.62, 11.09, 7.75], [4.75, 4.75, 7.74], [4.75, 7.96, 7.75], [3.18, 9.52, 9.39], [-0.01, 9.51, 9.36], [6.33, 6.33, 9.36], [3.17, 6.33, 9.36], [1.58, 7.92, 10.85], [1.57, 11.09, 10.83], [4.75, 4.75, 10.85], [4.75, 7.91, 10.83], [-1.59, 4.75, 7.8]], "top_of_the_easiest_route_A": [[1.67, 4.66, 19.01], [0.1, 3.07, 18.94], [1.5, 1.67, 19.01], [3.07, 3.27, 18.94], [-1.5, 7.83, 19.01], [-3.07, 6.24, 18.94], [-1.67, 4.84, 19.01], [-0.1, 6.44, 18.94], [4.84, 7.83, 19.01], [3.27, 6.24, 18.94], [4.66, 4.84, 19.01], [6.24, 6.44, 18.94], [1.67, 11.0, 19.01], [0.1, 9.41, 18.94], [1.5, 8.01, 19.01], [3.07, 9.6, 18.94], [-4.54, 7.7, 21.98], [1.37, 4.97, 21.98], [-1.37, 4.54, 21.98], [-1.8, 8.14, 21.98], [-1.37, 10.87, 21.98], [4.54, 8.14, 21.98], [1.8, 7.7, 21.98], [1.37, 11.31, 21.98], [0.03, 3.15, 12.81], [1.56, 4.74, 12.78], [3.05, 3.28, 12.73], [1.58, 1.57, 12.88], [-3.18, 6.35, 12.76], [-1.58, 7.9, 12.86], [0.11, 6.24, 12.73], [-1.62, 4.76, 12.77], [1.54, 4.74, 14.88], [0.0, 3.16, 14.86], [1.62, 1.56, 14.85], [3.14, 3.18, 14.84], [-1.58, 7.9, 14.81], [-3.17, 6.33, 14.86], [-1.62, 4.8, 14.84], [-0.0, 6.31, 14.83], [-0.06, 3.2, 16.94], [1.56, 4.78, 16.97], [-3.13, 9.48, 16.95], [-4.73, 7.89, 16.97], [-3.2, 6.38, 16.96], [-1.62, 7.94, 16.96], [0.02, 6.28, 16.95], [-1.57, 4.73, 16.95], [3.11, 6.27, 12.75], [4.75, 7.93, 12.84], [6.31, 6.35, 12.77], [4.72, 4.75, 12.86], [-0.0, 9.5, 12.77], [1.58, 11.08, 12.87], [3.14, 9.48, 12.76], [1.58, 7.9, 12.86], [4.73, 7.93, 14.83], [3.16, 6.32, 14.84], [4.73, 4.74, 14.83], [6.31, 6.34, 14.86], [1.59, 11.07, 14.84], [-0.01, 9.49, 14.86], [1.57, 7.89, 14.83], [3.16, 9.5, 14.85], [3.12, 6.37, 16.95], [4.71, 7.95, 16.96], [0.03, 12.62, 16.95], [-1.56, 11.06, 16.96], [-0.06, 9.54, 16.95], [1.55, 11.12, 16.96], [3.22, 9.48, 16.95], [1.61, 7.88, 16.96], [3.14, 3.2, 23.52], [0.03, 3.14, 23.52], [-0.03, 6.37, 23.52], [-3.13, 6.31, 23.53], [-4.74, 7.92, 1.44], [1.59, 4.77, 1.44], [-1.57, 4.75, 1.44], [-1.58, 7.94, 1.43], [3.18, 3.18, 3.02], [0.01, 3.18, 3.03], [0.01, 6.35, 3.02], [-3.16, 6.34, 3.02], [-1.57, 4.76, 4.62], [-1.57, 7.94, 4.61], [-4.73, 7.93, 4.61], [1.6, 4.77, 4.61], [0.02, 6.35, 6.19], [-3.15, 6.35, 6.21], [3.18, 3.18, 6.19], [0.02, 3.18, 6.21], [-1.53, 4.75, 7.83], [-1.56, 7.94, 7.76], [1.59, 1.63, 7.8], [1.59, 4.77, 7.78], [-0.01, 6.37, 9.4], [-3.12, 6.32, 9.39], [3.21, 3.18, 9.37], [0.75, 3.95, 10.22], [-1.59, 7.94, 10.87], [1.59, 1.55, 10.87], [6.31, 6.37, 23.52], [3.2, 6.31, 23.53], [3.14, 9.54, 23.52], [0.04, 9.48, 23.52], [-1.57, 11.09, 1.43], [4.76, 7.94, 1.43], [1.6, 7.92, 1.44], [1.58, 11.1, 1.43], [6.35, 6.35, 3.02], [3.18, 6.34, 3.02], [3.18, 9.51, 3.02], [0.01, 9.52, 3.02], [1.6, 7.93, 4.61], [1.6, 11.11, 4.61], [-1.56, 11.1, 4.6], [4.77, 7.94, 4.61], [3.2, 9.52, 6.2], [0.02, 9.52, 6.19], [6.36, 6.36, 6.2], [3.19, 6.36, 6.2], [1.61, 7.93, 7.76], [1.61, 11.11, 7.75], [4.77, 4.77, 7.75], [4.78, 7.94, 7.78], [3.22, 9.52, 9.37], [0.03, 9.53, 9.36], [6.35, 6.37, 9.36], [3.16, 6.32, 9.42], [1.6, 7.96, 10.84], [1.6, 11.1, 10.86], [4.79, 4.77, 10.84], [4.83, 8.02, 10.83], [-1.61, 4.71, 10.92]]}, "run_times": ["search for forms and paths on the learned potential PET-MAD, 19 runs (127 to 136 atoms): 3 to 1,376 s each on 8 vCPUs (AMD EPYC, Intel Xeon).", "search for forms and paths on the learned potential PET-MAD, 2 runs (135 to 137 atoms): 1,273 to 3,658 s each on 16 vCPUs (AMD EPYC, Intel Xeon).", "force constants on the learned potential PET-MAD, from which DFT's optimiser starts, 12 runs (135 to 136 atoms): 27 to 144 s each on 8 vCPUs (AMD EPYC, Intel Xeon).", "r²SCAN relaxations of forms, paths and saddles in the DFT code, 14 runs (135 to 136 atoms): 23 to 192 s each on one H100.", "r²SCAN single point, with a search for lower electronic states, in the DFT code, 15 runs (127 to 136 atoms): 39 to 68 s each on one H100.", "PBEsol stresses of the perfect crystal, for its lattice, in the DFT code (1 atoms): 4 s on 16 vCPUs (AMD EPYC).", "PBEsol single point, with a search for lower electronic states, in the DFT code, 5 runs (127 to 136 atoms): 151 to 698 s each on 16 vCPUs (AMD EPYC, AMD EPYC 9755, Intel Xeon, Intel Xeon 6975P-C).", "RPBE stresses of the perfect crystal, for its lattice, in the DFT code (1 atoms): 5 s on 16 vCPUs (AMD EPYC).", "RPBE single point, with a search for lower electronic states, in the DFT code, 5 runs (127 to 136 atoms): 161 to 978 s each on 16 vCPUs (AMD EPYC, AMD EPYC 9755, Intel Xeon, Intel Xeon 6975P-C).", "PBEsol single point, with a search for lower electronic states, in the DFT code, 4 runs (128 to 135 atoms): 17 to 28 s each on one H100.", "RPBE single point, with a search for lower electronic states, in the DFT code, 4 runs (128 to 135 atoms): 17 to 34 s each on one H100.", "r²SCAN single point, with a search for lower electronic states, in the DFT code, 2 runs (128 to 136 atoms): 710 to 835 s each on 16 vCPUs (AMD EPYC, Intel Xeon).", "r²SCAN relaxations of forms, paths and saddles in the DFT code, 5 runs (127 to 128 atoms): 309 to 1,318 s each on 8 vCPUs (AMD EPYC, Intel Xeon)."]}